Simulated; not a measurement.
{"formula": "SnB5O7F3", "space_group": "Cmc2_1", "property": "Raman spectrum", "method": {"name": "harmonic modes at Γ, from force constants, Born charges and Raman tensors by perturbation theory in r²SCAN, with Placzek's formula for a powder's areas at 532 nm and 300 K, off resonance", "program": "The DFT code, with our own scripts for the modes, their symmetries and their areas", "known_error": "In our tests on 40 insulators, half of 110 measured Raman lines were met within 1.4%, and nine in ten within 7%; the line of largest area was the one that is measured strongest in 8 of 10 crystals (whose spectra we took from memory), and no efficiency was set against a measured one."}, "notes": ["Strongest means of largest area. Widths aren't calculated, and a narrow line may stand taller.", "Only a few kinds of bond are examined in naming a mode's motion, so it may also stretch others.", "The values leave out spin–orbit coupling.", "The remaining notes are on the crystal's structure and ground state.", "The gap in r²SCAN is typically 20 to 30% too narrow, by our tests.", "With spin–orbit coupling a gap in r²SCAN is usually too narrow, so it needn't be nearer the real one than the gap without."], "caution": "Some of these results are doubtful; see the notes after them.", "structure": {"cell": {"a": 9.973, "b": 8.668, "c": 8.098}, "sites": [["Sn", "4a", 0, 0.2233, 0], ["B", "4a", 0, 0.1804, 0.3765], ["B", "8b", 0.136, 0.359, 0.5698], ["B", "8b", 0.2347, 0.2423, 0.312], ["O", "4a", 0, 0.3157, 0.4905], ["O", "8b", 0.1146, 0.1769, 0.2684], ["O", "8b", 0.1515, 0.2759, 0.7227], ["O", "8b", 0.2436, 0.3249, 0.4549], ["F", "4a", 0, 0.0459, 0.4816], ["F", "8b", 0.134, 0.4811, 0.099]], "relaxed_in": "r²SCAN", "starting_structure": "a guess, made by putting other elements into another crystal's structure, and relaxing or resizing it with learned potentials"}, "values": {"lines_allowed_by_symmetry": 93, "strongest_line_cm-1": 167, "strongest_line_percent_of_area": 18, "strongest_line_efficiency_1e-9_per_cm_per_sr": 21, "total_efficiency_1e-9_per_cm_per_sr": 110, "lines": [{"frequency_cm-1": 40, "symmetry": "A2", "area_percent_of_strongest": null, "kinetic_energy_and_motion": "F 52%, O 39%"}, {"frequency_cm-1": 41, "symmetry": "B1", "area_percent_of_strongest": null, "kinetic_energy_and_motion": "Sn 34%, O 30%, F 26%"}, {"frequency_cm-1": 67, "symmetry": "A1", "area_percent_of_strongest": 11, "kinetic_energy_and_motion": "Sn 76%"}, {"frequency_cm-1": 79, "symmetry": "A2", "area_percent_of_strongest": 12, "kinetic_energy_and_motion": "Sn 97%"}, {"frequency_cm-1": 80, "symmetry": "A1", "area_percent_of_strongest": 27, "kinetic_energy_and_motion": "Sn 40%, F 34%, O 19%"}, {"frequency_cm-1": 88, "symmetry": "B1", "area_percent_of_strongest": 30, "kinetic_energy_and_motion": "F 35%, Sn 28%, O 27%"}, {"frequency_cm-1": 88, "symmetry": "B2", "area_percent_of_strongest": 15, "kinetic_energy_and_motion": "Sn 86%"}, {"frequency_cm-1": 90, "symmetry": "A1", "area_percent_of_strongest": 18, "kinetic_energy_and_motion": "O 44%, Sn 29%"}, {"frequency_cm-1": 101, "symmetry": "B2", "area_percent_of_strongest": 4, "kinetic_energy_and_motion": "Sn 55%, O 21%, F 16%"}, {"frequency_cm-1": 117, "symmetry": "A2", "area_percent_of_strongest": "<1", "kinetic_energy_and_motion": "F 65%, O 32%"}, {"frequency_cm-1": 118, "symmetry": "B1", "area_percent_of_strongest": "<1", "kinetic_energy_and_motion": "O 64%, F 26%"}, {"frequency_cm-1": 126, "symmetry": "B2", "area_percent_of_strongest": 3, "kinetic_energy_and_motion": "F 43%, O 33%, Sn 17%"}, {"frequency_cm-1": 138, "symmetry": "B2", "area_percent_of_strongest": 6, "kinetic_energy_and_motion": "F 47%, O 47%"}, {"frequency_cm-1": 140, "symmetry": "B1", "area_percent_of_strongest": 5, "kinetic_energy_and_motion": "F 59%, O 38%"}, {"frequency_cm-1": 141, "symmetry": "A2", "area_percent_of_strongest": 9, "kinetic_energy_and_motion": "O 66%, B 18%, F 15%"}, {"frequency_cm-1": 152, "symmetry": "A1", "area_percent_of_strongest": 25, "kinetic_energy_and_motion": "O 46%, F 31%"}, {"frequency_cm-1": 167, "symmetry": "A1", "area_percent_of_strongest": 100, "kinetic_energy_and_motion": "O 53%, F 29%"}, {"frequency_cm-1": 185, "symmetry": "A2", "area_percent_of_strongest": 10, "kinetic_energy_and_motion": "F 59%, O 33%"}, {"frequency_cm-1": 208, "symmetry": "B2", "area_percent_of_strongest": 1, "kinetic_energy_and_motion": "F 59%, O 33%"}, {"frequency_cm-1": 228, "symmetry": "A1", "area_percent_of_strongest": 10, "kinetic_energy_and_motion": "F 58%, O 37%"}, {"frequency_cm-1": 235, "symmetry": "A2", "area_percent_of_strongest": "<1", "kinetic_energy_and_motion": "O 67%, B 19%"}, {"frequency_cm-1": 274, "symmetry": "B1", "area_percent_of_strongest": "<1", "kinetic_energy_and_motion": "F 62%, O 26%"}, {"frequency_cm-1": 277, "symmetry": "B2", "area_percent_of_strongest": "<1", "kinetic_energy_and_motion": "O 56%, F 35%"}, {"frequency_cm-1": 282, "symmetry": "A2", "area_percent_of_strongest": "<1", "kinetic_energy_and_motion": "O 46%, F 40%"}, {"frequency_cm-1": 289, "symmetry": "A1", "area_percent_of_strongest": 2, "kinetic_energy_and_motion": "F 75%, O 20%"}, {"frequency_cm-1": 296, "symmetry": "B1", "area_percent_of_strongest": "<1", "kinetic_energy_and_motion": "O 52%, F 41%"}, {"frequency_cm-1": 299, "symmetry": "B2", "area_percent_of_strongest": "<1", "kinetic_energy_and_motion": "F 64%, O 30%"}, {"frequency_cm-1": 313, "symmetry": "A2", "area_percent_of_strongest": "<1", "kinetic_energy_and_motion": "O 62%, F 27%"}, {"frequency_cm-1": 324, "symmetry": "B1", "area_percent_of_strongest": "<1", "kinetic_energy_and_motion": "O 72%, F 21%"}, {"frequency_cm-1": 326, "symmetry": "A1", "area_percent_of_strongest": 13, "kinetic_energy_and_motion": "O 53%, F 36%"}, {"frequency_cm-1": 341, "symmetry": "B2", "area_percent_of_strongest": "<1", "kinetic_energy_and_motion": "O 66%, F 19%"}, {"frequency_cm-1": 378, "symmetry": "A1", "area_percent_of_strongest": 42, "kinetic_energy_and_motion": "O 79%"}, {"frequency_cm-1": 399, "symmetry": "B2", "area_percent_of_strongest": "<1", "kinetic_energy_and_motion": "O 59%, F 22%, B 19%"}, {"frequency_cm-1": 404, "symmetry": "B1", "area_percent_of_strongest": "<1", "kinetic_energy_and_motion": "O 60%, B 23%, F 17%"}, {"frequency_cm-1": 412, "symmetry": "A2", "area_percent_of_strongest": "<1", "kinetic_energy_and_motion": "O 63%, B 21%, F 15%"}, {"frequency_cm-1": 431, "symmetry": "B2", "area_percent_of_strongest": "<1", "kinetic_energy_and_motion": "O 74%, B 16%"}, {"frequency_cm-1": 442, "symmetry": "A2", "area_percent_of_strongest": 1, "kinetic_energy_and_motion": "O 54%, F 26%, B 21%"}, {"frequency_cm-1": 458, "symmetry": "A1", "area_percent_of_strongest": 13, "kinetic_energy_and_motion": "O 68%, F 19%"}, {"frequency_cm-1": 490, "symmetry": "B1", "area_percent_of_strongest": "<1", "kinetic_energy_and_motion": "O 51%, F 35%"}, {"frequency_cm-1": 491, "symmetry": "A1", "area_percent_of_strongest": 7, "kinetic_energy_and_motion": "O 59%, F 32%"}, {"frequency_cm-1": 498, "symmetry": "B2", "area_percent_of_strongest": 2, "kinetic_energy_and_motion": "O 57%, F 27%, B 15%"}, {"frequency_cm-1": 521, "symmetry": "A2", "area_percent_of_strongest": "<1", "kinetic_energy_and_motion": "F 46%, O 41%"}, {"frequency_cm-1": 532, "symmetry": "B1", "area_percent_of_strongest": "<1", "kinetic_energy_and_motion": "O 53%, B 34%"}, {"frequency_cm-1": 547, "symmetry": "B2", "area_percent_of_strongest": 3, "kinetic_energy_and_motion": "F 49%, O 42%"}, {"frequency_cm-1": 550, "symmetry": "A1", "area_percent_of_strongest": 14, "kinetic_energy_and_motion": "F 51%, O 31%, B 18%"}, {"frequency_cm-1": 553, "symmetry": "A2", "area_percent_of_strongest": "<1", "kinetic_energy_and_motion": "O 67%, B 22%"}, {"frequency_cm-1": 587, "symmetry": "B2", "area_percent_of_strongest": 2, "kinetic_energy_and_motion": "O 49%, B 40%"}, {"frequency_cm-1": 588, "symmetry": "A1", "area_percent_of_strongest": 9, "kinetic_energy_and_motion": "O 66%, F 25%"}, {"frequency_cm-1": 596, "symmetry": "B1", "area_percent_of_strongest": 4, "kinetic_energy_and_motion": "O 71%, B 22%"}, {"frequency_cm-1": 600, "symmetry": "A1", "area_percent_of_strongest": 8, "kinetic_energy_and_motion": "O 61%, B 32%"}, {"frequency_cm-1": 634, "symmetry": "B2", "area_percent_of_strongest": "<1", "kinetic_energy_and_motion": "O 69%, F 16%"}, {"frequency_cm-1": 661, "symmetry": "A1", "area_percent_of_strongest": "<1", "kinetic_energy_and_motion": "B 69%, O 28%"}, {"frequency_cm-1": 662, "symmetry": "B1", "area_percent_of_strongest": "<1", "kinetic_energy_and_motion": "B 50%, O 45%"}, {"frequency_cm-1": 668, "symmetry": "A2", "area_percent_of_strongest": "<1", "kinetic_energy_and_motion": "B 64%, O 34%"}, {"frequency_cm-1": 668, "symmetry": "B2", "area_percent_of_strongest": "<1", "kinetic_energy_and_motion": "B 68%, O 30%"}, {"frequency_cm-1": 688, "symmetry": "B1", "area_percent_of_strongest": "<1", "kinetic_energy_and_motion": "B 56%, O 37%"}, {"frequency_cm-1": 696, "symmetry": "B2", "area_percent_of_strongest": "<1", "kinetic_energy_and_motion": "O 54%, B 31%"}, {"frequency_cm-1": 714, "symmetry": "A2", "area_percent_of_strongest": "<1", "kinetic_energy_and_motion": "O 65%, B 29%"}, {"frequency_cm-1": 721, "symmetry": "A1", "area_percent_of_strongest": 5, "kinetic_energy_and_motion": "O 46%, B 46%"}, {"frequency_cm-1": 767, "symmetry": "A2", "area_percent_of_strongest": "<1", "kinetic_energy_and_motion": "B 62%, O 36%; stretches B–O"}, {"frequency_cm-1": 777, "symmetry": "B1", "area_percent_of_strongest": 5, "kinetic_energy_and_motion": "O 66%, B 30%; stretches B–O"}, {"frequency_cm-1": 781, "symmetry": "A2", "area_percent_of_strongest": "<1", "kinetic_energy_and_motion": "O 89%; stretches B–O"}, {"frequency_cm-1": 797, "symmetry": "B2", "area_percent_of_strongest": "<1", "kinetic_energy_and_motion": "O 44%, B 38%, F 18%"}, {"frequency_cm-1": 801, "symmetry": "B1", "area_percent_of_strongest": "<1", "kinetic_energy_and_motion": "O 64%, B 26%"}, {"frequency_cm-1": 818, "symmetry": "A1", "area_percent_of_strongest": 12, "kinetic_energy_and_motion": "B 42%, O 42%, F 15%"}, {"frequency_cm-1": 835, "symmetry": "A1", "area_percent_of_strongest": 5, "kinetic_energy_and_motion": "O 66%, B 29%; stretches B–O"}, {"frequency_cm-1": 837, "symmetry": "B2", "area_percent_of_strongest": 2, "kinetic_energy_and_motion": "O 57%, B 39%; stretches B–O"}, {"frequency_cm-1": 861, "symmetry": "B1", "area_percent_of_strongest": 9, "kinetic_energy_and_motion": "O 59%, B 40%"}, {"frequency_cm-1": 923, "symmetry": "B2", "area_percent_of_strongest": 4, "kinetic_energy_and_motion": "B 55%, O 39%"}, {"frequency_cm-1": 959, "symmetry": "A1", "area_percent_of_strongest": 24, "kinetic_energy_and_motion": "B 63%, O 28%; stretches B–O and B–F"}, {"frequency_cm-1": 974, "symmetry": "A2", "area_percent_of_strongest": 2, "kinetic_energy_and_motion": "B 56%, O 33%; stretches B–O and B–F"}, {"frequency_cm-1": 988, "symmetry": "A1", "area_percent_of_strongest": 7, "kinetic_energy_and_motion": "O 51%, B 47%"}, {"frequency_cm-1": 993, "symmetry": "A2", "area_percent_of_strongest": 1, "kinetic_energy_and_motion": "B 68%, O 26%; stretches B–O"}, {"frequency_cm-1": 1003, "symmetry": "A1", "area_percent_of_strongest": "<1", "kinetic_energy_and_motion": "B 75%, O 24%; stretches B–O"}, {"frequency_cm-1": 1015, "symmetry": "B1", "area_percent_of_strongest": 2, "kinetic_energy_and_motion": "B 77%; stretches B–F and B–O"}, {"frequency_cm-1": 1023, "symmetry": "B2", "area_percent_of_strongest": "<1", "kinetic_energy_and_motion": "O 49%, B 48%; stretches B–O"}, {"frequency_cm-1": 1053, "symmetry": "B2", "area_percent_of_strongest": "<1", "kinetic_energy_and_motion": "B 76%; stretches B–F"}, {"frequency_cm-1": 1060, "symmetry": "A2", "area_percent_of_strongest": 1, "kinetic_energy_and_motion": "B 51%, O 49%; stretches B–O"}, {"frequency_cm-1": 1073, "symmetry": "B1", "area_percent_of_strongest": 2, "kinetic_energy_and_motion": "B 66%, O 33%; stretches B–O"}, {"frequency_cm-1": 1073, "symmetry": "A1", "area_percent_of_strongest": 7, "kinetic_energy_and_motion": "B 75%, O 18%; stretches B–F and B–O"}, {"frequency_cm-1": 1088, "symmetry": "B2", "area_percent_of_strongest": "<1", "kinetic_energy_and_motion": "B 80%, O 19%; stretches B–O"}, {"frequency_cm-1": 1183, "symmetry": "A1", "area_percent_of_strongest": 7, "kinetic_energy_and_motion": "O 60%, B 39%; stretches B–O"}, {"frequency_cm-1": 1188, "symmetry": "A2", "area_percent_of_strongest": 2, "kinetic_energy_and_motion": "B 54%, O 45%; stretches B–O"}, {"frequency_cm-1": 1198, "symmetry": "B1", "area_percent_of_strongest": 9, "kinetic_energy_and_motion": "O 51%, B 49%; stretches B–O"}, {"frequency_cm-1": 1208, "symmetry": "B2", "area_percent_of_strongest": 2, "kinetic_energy_and_motion": "O 56%, B 44%; stretches B–O"}, {"frequency_cm-1": 1334, "symmetry": "A2", "area_percent_of_strongest": "<1", "kinetic_energy_and_motion": "B 71%, O 28%; stretches B–O"}, {"frequency_cm-1": 1341, "symmetry": "B1", "area_percent_of_strongest": 3, "kinetic_energy_and_motion": "B 75%, O 25%; stretches B–O"}, {"frequency_cm-1": 1356, "symmetry": "A1", "area_percent_of_strongest": 7, "kinetic_energy_and_motion": "B 72%, O 28%; stretches B–O"}, {"frequency_cm-1": 1386, "symmetry": "A2", "area_percent_of_strongest": "<1", "kinetic_energy_and_motion": "B 77%, O 23%; stretches B–O"}, {"frequency_cm-1": 1409, "symmetry": "A1", "area_percent_of_strongest": 2, "kinetic_energy_and_motion": "B 69%, O 31%; stretches B–O"}, {"frequency_cm-1": 1410, "symmetry": "B2", "area_percent_of_strongest": 2, "kinetic_energy_and_motion": "B 69%, O 30%; stretches B–O"}, {"frequency_cm-1": 1435, "symmetry": "B1", "area_percent_of_strongest": 2, "kinetic_energy_and_motion": "B 70%, O 29%; stretches B–O"}, {"frequency_cm-1": 1477, "symmetry": "B2", "area_percent_of_strongest": 1, "kinetic_energy_and_motion": "B 68%, O 31%; stretches B–O"}], "optical_modes_by_where_symmetry_allows_them": {"Raman": "22A2", "Raman and infrared": "25A1 + 21B1 + 25B2"}, "mean_electronic_permittivity": 2.75}, "ground_state": {"method": "r²SCAN", "program": "dft", "energy_above_hull_meV_per_atom": 0, "magnetic_order": "none"}, "notes_on_the_results": {"notes": ["Its lines under 50 cm⁻¹ aren't counted among the strongest, in the shares or in the efficiencies. They lie close to the laser's own line, and their areas go nearly as the inverse square of an unsure frequency. As calculated, and in percent of the strongest line above 50 cm⁻¹, those areas are under 1 at 40 and 74 at 41 cm⁻¹.", "For the three strongest lines above 50 cm⁻¹, the sites with at least 15% of the kinetic energy are: F1 (24%), O4 (24%) and O2 (21%) in the A1 line at 167 cm⁻¹; O2 (24%), O4 (21%) and O1 (20%) in the A1 line at 378 cm⁻¹; Sn (28%), F1 (23%) and O3 (15%) in the B1 line at 88 cm⁻¹. An element's sites are numbered in the structure's order.", "The polar mode at 41 cm⁻¹ is so soft that a small error in the forces would move it far.", "Polar modes are given at their transverse frequencies, with only the Raman area that is scattered within about 15 cm⁻¹ of those. Their longitudinal and oblique waves scatter at other frequencies, up to 1484 cm⁻¹, and are left out of the lines, the total and the shares.", "A separate calculation of its harmonic spectrum, by frozen waves, found no imaginary mode at its own wavevectors."]}, "run_times": {"this_property": ["r²SCAN DFPT Γ-point phonons, permittivity and Born charges with their ground state (32 atoms, 32 k-points, further k-points of its own for the field's response): 89 s on 16 vCPUs (Intel Xeon).", "r²SCAN DFPT Raman tensors and χ⁽²⁾ with their ground state (32 atoms, 18 k-points, 48-point k-mesh for the density and further k-points of its own for the field's response): 2.4 min on 16 vCPUs (Intel Xeon).", "Together these used 62 vCPU-minutes."]}}